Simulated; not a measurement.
{"property": "nucleation of a metal on a surface: a small cluster, flat against heaped", "metal": "In", "atoms": 4, "substrate": "Ta(110)", "series": ["In clusters on Ta(110), by the number of atoms", "Clusters of 4 atoms on Ta(110), by the metal", "Clusters of 4 In atoms, by the substrate"], "slab": "The slab was cut from the bulk crystal, and its lowest 48 atoms are held. Its cell has 96 atoms.", "method": "Plane-wave PAW DFT, with a dipole correction, a 3×3 k-mesh and 0.15 eV of Gaussian smearing, from which the energies are extrapolated to none. r²SCAN+rVV10 (cutoff 450 eV) chose the structures. RPBE (420 eV) and PBEsol (420 eV) relaxed those again wherever they give a value, with no wider search. Each of these has its own lattice constant. In the DFT code each final energy had a search for lower electronic states with collinear spins, which doesn't try every magnetic order. There is no spin–orbit, zero-point or thermal term, and no vibrations were calculated. The free atom is in each method's lowest state, which needn't be the real atom's.", "search": "The learned potentials PET-MAD-S v1.6.0 and PET-OMat-S v1.0.0 (with D3) relaxed 200 random, grown and altered starts, and any that split or came within 4.3 Å of its periodic image was dropped. r²SCAN+rVV10 at 450 eV on a 2×2 k-mesh shifted off Γ began to relax 13 of their low structures, and went on with 6, of which 3 had the full settings. A potential also chose some of the relaxations' steps, but every structure here ends on DFT's own forces (at most 0.06 eV/Å, or 0.08 in the other relaxed methods).", "definitions": "A cluster is heaped if an atom sits on top of others, or stands over 1.2 Å above one and clearly further from the slab, so an upright one counts. Any other is called flat, and can be tilted, puckered or even three-dimensional. Either may be a saddle. One under which a bond of the slab has parted counts apart, as reacted. Reactions, alloying and defects weren't searched for. But for their difference, the energies are of the lower of flat and heaped, and a positive binding is a gain.", "known_errors": "This method missed our own marks against measurements. In r²SCAN+rVV10, dimers' binding on metals had a median error of 47% (0.09 eV; always guessing the measured median gives 34%), too strong in 6 of 14, with the right sign in 10 of 11 changes over 0.1 eV. Lone atoms' binding, nearly all on metals, had a median error of 26% (0.53 eV; always guessing the measured median gives 15%), too strong in 21 of 26, with the right sign in 48 of 62 changes over 0.1 eV. Whether the flat cluster of six is the lower gave the observed wetting in 50 of 59 pairs, and wrongly said 'wets' in 9 and 'does not wet' in 0, while guessing that metals alone are wetted gets 50. No nitride, silica or passivated face was among these. A search of twice the effort from another seed, on 25 random pairs of this sort, ended over 0.1 eV lower for 8 of 129 structures and as much higher for 1 (by at most 1.2 eV, or 11% of that one's binding against free atoms). It found 6 forms that the first hadn't, and missed 3. With a denser mesh (and a metal one layer thicker) or a wider sheet, the binding per atom of 12 clusters of four against free atoms moved by at most 0.09 eV (2%). Heaped less flat moved by at most 0.11 eV (10% of its mean size), but for one case whose new search missed the lowest heap, by 2.0 eV.", "energies_eV": {"heaped less flat, for the whole cluster (positive if flat is lower)": {"r²SCAN+rVV10": 0.7, "RPBE": 0.43, "PBEsol": 0.73}, "binding per atom, against lone adatoms": {"r²SCAN+rVV10": 0.22, "RPBE": 0.13, "PBEsol": 0.26}, "binding of the last atom, against a lone adatom": {"r²SCAN+rVV10": 0.34, "RPBE": 0.17, "PBEsol": 0.39}, "binding per atom, against free atoms": {"r²SCAN+rVV10": 3.39, "RPBE": 2.54, "PBEsol": 3.35}, "binding against two clusters, of 2 and 2 atoms": {"r²SCAN+rVV10": 0.52, "RPBE": 0.29, "PBEsol": 0.56}}, "agreement_on_the_sign": {"heaped less flat, for the whole cluster (positive if flat is lower)": "all 3 methods agree", "binding per atom, against lone adatoms": "all 3 methods agree"}, "structures_in_r²SCAN+rVV10": {"surface_cell_ang": [[11.41, -8.07], [7.61, 10.76]], "flat": {"shape": "planar", "raised_atoms": 0, "distances_between_neighbours_ang": [3.0, 3.0, 3.0, 3.0, 3.39], "each_atom's_nearest_in_the_slab_ang": ["Ta 2.89, Ta 3.01, Ta 3.26, Ta 3.26", "Ta 2.89, Ta 3.01, Ta 3.26, Ta 3.26", "Ta 2.91, Ta 2.91, Ta 3.13", "Ta 2.91, Ta 2.91, Ta 3.13"], "heights_over_the_clean_slab's_highest_atom_but_H_ang": [2.34, 2.34, 2.38, 2.38], "largest_move_of_a_slab_atom_but_H_ang": 0.14, "bader_charge_e": -0.75, "atoms'_Hirshfeld_moments_muB": [0.0, 0.0, 0.0, 0.0], "moment_of_the_cell_muB": 0.0, "work_function_eV": 4.71, "binding_within_the_cluster_lifted_off_and_frozen_eV": 4.97, "binding_of_that_frozen_cluster_to_the_slab_eV": 8.58, "distance_to_its_periodic_image_ang": 9.0, "atoms_from_its_middle_ang": ["In -0.98 -1.38 -0.02", "In 0.98 1.38 -0.02", "In -2.02 1.43 0.02", "In 2.02 -1.43 0.02"], "nearest_slab_atoms_ang": ["Ta 1.96 2.77 -2.36", "Ta -1.96 -2.77 -2.36", "Ta -0.89 2.79 -2.29", "Ta -2.93 -0.10 -2.29", "Ta 0.88 -2.79 -2.29", "Ta 2.93 0.10 -2.29", "Ta 0.00 0.00 -2.51", "Ta 3.75 -2.66 -2.28", "Ta -3.76 2.66 -2.28"]}, "heaped": {"shape": "three-dimensional", "raised_atoms": 1, "distances_between_neighbours_ang": [2.82, 2.83, 2.83, 3.82], "each_atom's_nearest_in_the_slab_ang": ["Ta 2.82, Ta 3.01, Ta 3.16", "Ta 2.82, Ta 3.01, Ta 3.16", "Ta 4.07", "Ta 2.82, Ta 3.07, Ta 3.08"], "heights_over_the_clean_slab's_highest_atom_but_H_ang": [2.38, 2.38, 4.0, 2.43], "largest_move_of_a_slab_atom_but_H_ang": 0.1, "bader_charge_e": -0.38, "atoms'_Hirshfeld_moments_muB": [0.0, 0.0, 0.0, 0.0], "moment_of_the_cell_muB": 0.0, "work_function_eV": 4.56, "binding_within_the_cluster_lifted_off_and_frozen_eV": 4.59, "binding_of_that_frozen_cluster_to_the_slab_eV": 8.26, "distance_to_its_periodic_image_ang": 9.4, "atoms_from_its_middle_ang": ["In -0.09 -2.27 -0.42", "In 2.12 0.85 -0.42", "In -0.06 0.04 1.20", "In -1.97 1.39 -0.37"], "nearest_slab_atoms_ang": ["Ta -3.08 2.18 -2.84", "Ta -1.14 -3.31 -2.82", "Ta 2.75 2.19 -2.82", "Ta 0.81 -0.57 -2.73", "Ta -2.03 -0.59 -2.72", "Ta -0.12 2.11 -2.72", "Ta 1.76 -3.26 -2.78", "Ta 3.67 -0.57 -2.78"]}}, "lone_adatom": {"binding_against_the_free_atom_eV": {"r²SCAN+rVV10": 3.17, "RPBE": 2.41, "PBEsol": 3.09}, "in_r²SCAN+rVV10": {"each_atom's_nearest_in_the_slab_ang": ["Ta 2.84, Ta 2.84, Ta 3.18, Ta 3.21"], "heights_over_the_clean_slab's_highest_atom_but_H_ang": [2.24], "largest_move_of_a_slab_atom_but_H_ang": 0.08, "bader_charge_e": -0.11, "atoms'_Hirshfeld_moments_muB": [0.0], "moment_of_the_cell_muB": 0.0, "work_function_eV": 4.79}}, "free_atom's_unpaired_electrons": {"r²SCAN+rVV10": 1.0, "RPBE": 1.0, "PBEsol": 1.0}, "clean_slab_in_r²SCAN+rVV10": {"work_function_eV": 4.99}, "other_runs": "Those of the lone adatom, the clean slab and the other references are in this pair's record of two atoms, and each smaller cluster's in its own.", "run_times": ["search for a cluster's structures on the learned potential PET-MAD-S v1.6.0 (100 atoms): 326 s on 8 vCPUs (AMD EPYC).", "search for a cluster's structures on the learned potential PET-OMat-S v1.0.0 (100 atoms): 238 s on 8 vCPUs (AMD EPYC).", "r²SCAN+rVV10 points of a first look at a cluster (first steps chosen on PET-MAD-S v1.6.0, corrected to them), in the DFT code, 8 runs (100 atoms): 324 to 813 s each on 8 vCPUs (AMD EPYC, AMD EPYC 9755, Intel Xeon).", "r²SCAN+rVV10 points of a first look at a cluster (first steps chosen on PET-OMat-S v1.0.0, corrected to them), in the DFT code, 5 runs (100 atoms): 323 to 1,069 s each on 8 vCPUs (AMD EPYC, Intel Xeon).", "r²SCAN+rVV10 points that relax a cluster (first steps chosen on PET-MAD-S v1.6.0, corrected to them), in the DFT code, 2 runs (100 atoms): 204 to 628 s each on 8 vCPUs (AMD EPYC).", "r²SCAN+rVV10 points that relax a cluster, with the search for lower states (first steps chosen on PET-OMat-S v1.0.0, corrected to them), in the DFT code, 2 runs (100 atoms): 2,024 to 3,809 s each on 32 vCPUs (Intel Xeon).", "r²SCAN+rVV10 points that relax a cluster, with the search for lower states (first steps chosen on PET-MAD-S v1.6.0, corrected to them), in the DFT code (100 atoms): 4,100 s on 32 vCPUs (Intel Xeon).", "RPBE points that relax a cluster, with the search for lower states (first steps chosen on PET-OMat-S v1.0.0, corrected to them), in the DFT code (100 atoms): 1,243 s on 32 vCPUs (Intel Xeon).", "PBEsol points that relax a cluster, with the search for lower states (first steps chosen on PET-OMat-S v1.0.0, corrected to them), in the DFT code (100 atoms): 1,122 s on 32 vCPUs (AMD EPYC 9755).", "r²SCAN+rVV10 single points of a cluster lifted off its slab, with the search for lower states, in the DFT code, 2 runs (4 atoms): 155 to 253 s each on 8 vCPUs (AMD EPYC, Intel Xeon).", "RPBE points that relax a cluster, with the search for lower states (first steps chosen on PET-MAD-S v1.6.0, corrected to them), in the DFT code (100 atoms): 668 s on 32 vCPUs (Intel Xeon).", "PBEsol points that relax a cluster, with the search for lower states (first steps chosen on PET-MAD-S v1.6.0, corrected to them), in the DFT code (100 atoms): 501 s on 32 vCPUs (AMD EPYC)."]}